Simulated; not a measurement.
{"series": "Adsorption of Hf(NMe2)4 on hydroxylated amorphous oxides", "what_changes": "the oxide", "about": "These values are gathered from the members' own records, and the series may have further members that aren't given here. A pair of members is compared in the methods that have both. The methods disagree on it if two put it in opposite orders, each by more than any stated margin, and it's otherwise too close to tell if one is within that margin. Signs are counted likewise. A percentage is null where the mean size is within the margin. Agreement between methods doesn't show that they're right.", "quantities": [{"quantity": "adsorption energy, in eV", "methods_and_checks": ["Plane-wave PAW DFT, with one adsorbate in a periodic slab's cell. A learned potential proposed the poses, r²SCAN+rVV10 relaxed the best, and the other functionals took its lowest structure, which they relaxed again on metals and left as it was elsewhere, so another form may be lower in them. Each value is for the lowest structure found in which the adsorbate stays whole, counted from the clean slab and the free adsorbate, and is negative for binding. A member that reacted in every start, or in effect in its lowest structure, is missing. Reactions weren't searched for and no barrier was calculated, so a member with no remark on a lower product may be only metastable too. Members can also differ in their cell, as each one's coverage shows, and unlike surfaces in their slab's thickness and in how fully they're ended."], "members": [{"member": "amorphous InGaZnO₄ with 6.9 OH per nm²", "note": "0.9 per nm²; Hf bonded to the surface's O at 2.16 Å, hydrogen-bonded; counted from a metastable form of the clean slab; its class is unchecked against measurements", "r²SCAN+rVV10": -2.72, "rev-vdW-DF2": -2.26, "RPBE-D3": -2.35, "HSE06-D3": -2.64, "ωB97M-V": -2.75}, {"member": "amorphous HfO₂ with 6.7 OH per nm²", "note": "0.8 per nm²; Hf bonded to the surface's O at 2.13 Å, hydrogen-bonded, with 1 Hf–O bond of the slab opened; the search also met a lower product of a reaction, at -3.05 eV in r²SCAN+rVV10; its class is unchecked against measurements", "r²SCAN+rVV10": -2.19, "rev-vdW-DF2": -1.83, "RPBE-D3": -1.83, "HSE06-D3": -2.18, "ωB97M-V": -2.24}, {"member": "amorphous Ta₂O₅ with 4.7 OH per nm²", "note": "0.8 per nm²; N bonded to the surface's Ta at 2.18 Å; counted from a metastable form of the clean slab; the search also met a lower product of a reaction, at -4.31 eV in r²SCAN+rVV10; its class is unchecked against measurements", "r²SCAN+rVV10": -2.13, "rev-vdW-DF2": -1.81, "RPBE-D3": -1.91, "HSE06-D3": -2.16, "ωB97M-V": -2.26}], "agreement": {"margin": 0.05, "all methods": {"on_each_member's_sign": {"agree": 3, "disagree": 0}, "on_each_pair's_order": {"agree": 2, "disagree": 1}}, "rev-vdW-DF2 against r²SCAN+rVV10": {"on_each_member's_sign": {"agree": 3, "disagree": 0}, "on_each_pair's_order": {"agree": 2, "disagree": 0, "too_close_to_tell": 1}, "mean_difference": 0.38, "mean_absolute_difference_as_percent_of_the_mean_size": 16.2, "mean_absolute_difference_in_changes_between_members_as_percent_of_their_mean_size": 23.7}, "RPBE-D3 against r²SCAN+rVV10": {"on_each_member's_sign": {"agree": 3, "disagree": 0}, "on_each_pair's_order": {"agree": 2, "disagree": 1}, "mean_difference": 0.317, "mean_absolute_difference_as_percent_of_the_mean_size": 13.5, "mean_absolute_difference_in_changes_between_members_as_percent_of_their_mean_size": 25.4}, "HSE06-D3 against r²SCAN+rVV10": {"on_each_member's_sign": {"agree": 3, "disagree": 0}, "on_each_pair's_order": {"agree": 2, "disagree": 0, "too_close_to_tell": 1}, "mean_difference": 0.02, "mean_absolute_difference_as_percent_of_the_mean_size": 1.7, "mean_absolute_difference_in_changes_between_members_as_percent_of_their_mean_size": 18.6}, "ωB97M-V against r²SCAN+rVV10": {"on_each_member's_sign": {"agree": 3, "disagree": 0}, "on_each_pair's_order": {"agree": 2, "disagree": 0, "too_close_to_tell": 1}, "mean_difference": -0.07, "mean_absolute_difference_as_percent_of_the_mean_size": 3.0, "mean_absolute_difference_in_changes_between_members_as_percent_of_their_mean_size": 16.9}}}]}